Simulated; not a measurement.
{"material": "Fm-3m NbN(100) on I-42d CuAlTe₂(001)", "family": "metals on semiconductors and insulators", "design": {"substrate": "CuAlTe2", "film": "NbN", "fit": 1}, "method": "One abrupt interface between two stoichiometric slabs in vacuum, at 0 K, with the film strained to the substrate. Indices are on the axes of each space group's standard setting. Each crystal was relaxed beforehand in r²SCAN+rVV10 in VASP. The learned potential PET-MAD ranked its faces and endings, and with D3 chose the arrangement, and but for magnetic metals and some other magnets set the film's thinning and inner displacements and each slab's far face, which DFT holds as they are. r²SCAN+rVV10 in our DFT code (PAW, 480 eV, dipole correction) relaxed up to 6 Å on each side of the interface, and the same atoms of each slab alone, for up to three pairs of endings. The values are those of the pair with the highest work of separation less the cost of its two cuts, which is the potential's less what the bare slabs gain in DFT. Band edges are those of the unstrained bulk crystals in HSE06, plus any spin–orbit shift from r²SCAN in VASP, lined up by the atoms' potentials in each slab's middle, and followed to the interface along any field there.", "check_against_measurements": {"summary": "The barriers were compared with published measurements on 249 pairs, whatever face was measured and with a pair's two barriers related by its measured gap, and were 0.45 eV off for electrons and 0.53 for holes (root mean square), with the largest misses on wide gaps. Their differences between two substrates under one metal beat predicting none, though for electrons only narrowly without the gaps of over 5 eV, but those between two metals on one substrate didn't: they were 0.44 eV off against 0.38, though 70% of those measured at 0.2 eV or more had the right sign. The works were compared with those of 62 pairs, mostly from liquid drops on ceramics or glass and then raised by 28% (the median by which the solid metals' calculated surface energies exceed their liquids' measured surface tensions), and were 0.76 J/m² too high on average, most of all on nitrides, SiC and diamond, and their differences were worse than predicting none (1.04 against 0.54 J/m²). The dipole is unchecked. Where two metals' barriers were calculated to differ by 0.65 eV or more, the measured difference was typically a third of that, so a ranking of metals is the calculation's, and may not hold in real contacts. The 25 electron barriers that were calculated at 0.6 eV or less, with 1.5 eV or more for holes, were 0.5 eV too low on average. About a fifth of the library was added after this comparison: most of its magnets, ordered alloys and semimetals, every crystal of over 24 atoms, and those with Pr, Nd or a noble gas. Eleven electron barriers with those metals, seven of them Cr's, were then 0.77 eV off, or 0.43 without Cr on BN, which was 2.2 eV too low. Three more were stopped unfinished.", "properties": {"electron barrier": {"bar": "missed, with an error in a change of substrate of 0.63 eV, against a bar of 0.40 and 1.31 for predicting no change", "least_change_taken_as_resolved": "0.65 eV"}, "hole barrier": {"bar": "missed, with an error in a change of substrate of 0.80 eV, against a bar of 0.40 and 1.71 for predicting no change", "least_change_taken_as_resolved": "0.8 eV"}}, "failed": {"a barrier's change between two metals on one substrate": "an error of 0.44 eV, against a bar of 0.40 and 0.38 for predicting no change", "work of separation": "an error in a change of 1.04 J/m², against a bar of 0.45 and 0.54 for predicting no change"}}, "known_limit": "Against measurements of liquid metals on crystals with a gap, this method's works of separation did worse than predicting no change. They are those of ideal, clean faces, and can be many times the measured ones, above all on diamond, SiC and nitrides. Our DFT code often warns that a k-mesh, which is shifted off Γ, lacks the crystal's symmetry. For 107 bulk crystals with that warning, the HSE06 gaps were within 0.1 eV of VASP's. Its effect on the slabs is untested.", "warnings": ["Nothing tests how far the two crystals would react in time, or whether this interface could be grown. Other faces, endings or oxygen contents can give very different values."], "caution": "Some of these results are doubtful; see the notes after them.", "substrate": {"formula": "CuAlTe2", "space_group": "I-42d", "lattice_lengths_A": [6.017, 6.017, 11.96], "face": "(001)", "cells_in_the_ending": 1, "outer_planes_before_relaxing": "Te, CuAl at 1.5 Å, Te₂ at 3.0 Å (the cut goes through a plane of Te₂, and leaves it partly filled, with Te)", "on_the_relaxed_bare_face": "each element's outermost atom lies at a depth of 0.0 Å for Te, 2.0 Å for Cu and 2.1 Å for Al", "hse06_gap_eV": 2.11, "r2scan_rvv10_gap_without_spin_orbit_coupling_eV": 1.69, "spin_orbit_coupling_included": true, "bare_ionisation_energy_eV": 5.92, "bare_electron_affinity_eV": 3.81}, "film": {"formula": "NbN", "space_group": "Fm-3m", "lattice_lengths_A": [4.404, 4.404, 4.404], "face": "(100)", "cells_in_the_ending": 1, "outer_planes_before_relaxing": "NbN, NbN at 2.2 Å", "on_the_relaxed_bare_face": "each element's outermost atom lies at a depth of 0.0 Å for N and 0.4 Å for Nb", "note": "The lattice lengths are the unstrained crystal's, and the bare levels the strained film's.", "bare_work_function_eV": 3.22}, "fit": "4 cells of NbN(100) on 1 of CuAlTe₂(001), with [01-1] along [100], in 36.2 Å² and 76 atoms; the film is strained by −3.4% and −3.4% in the plane and +1.5% along its normal", "values": {"electron_barrier_eV": 1.06, "hole_barrier_eV": 1.05, "work_of_separation_J_per_m2": 0.5, "shortest_distance_across_A": 3.0, "interface_dipole_eV": -1.65}, "standard_errors": {}, "definitions": {"electron_barrier_eV": "The substrate's conduction edge less the Fermi level.", "hole_barrier_eV": "The Fermi level less the substrate's valence edge.", "work_of_separation_J_per_m2": "The energy to part the interface into two relaxed slabs, with the film still strained.", "shortest_distance_across_A": "The shortest distance between an atom of the substrate and one of the film.", "interface_dipole_eV": "How far joining raises the film's levels against the substrate's, from where a common vacuum level puts them."}, "search": ["the learned potential PET-MAD, with D3's dispersion, relaxed 32 placings, and has a work of separation of 0.52 J/m² for this one", "CuAlTe₂ ends, before relaxing and in one cell of its face, in Te, CuAl at 1.5 Å, Te₂ at 3.0 Å (the cut goes through a plane of Te₂, and leaves it partly filled, with Te)", "NbN ends, before relaxing and in one cell of its face, in NbN, NbN at 2.2 Å"], "other_endings": [], "bonding": "shortest distance across 3.00 Å (Nb–Te, the film's atom first); contacts within 1.17 times their covalent radii and 0.7 Å of both atoms' shortest: Nb–Te 2.8 per nm² at 3.00 Å", "structure": {"cell_A": [[6.017, 0.0, 0.0], [0.0, 6.017, 0.0], [0.0, 0.0, 50.4]], "symbols": "Te Cu Al Te Te Cu Al Te Te Cu Al Te Te Cu Al Te Te Cu Al Te Te Cu Al Te Te Cu Al Te Nb N Nb N Nb N Nb N Nb N Nb N Nb N Nb N Nb N Nb N Nb N Nb N Nb N Nb N Nb N Nb N Nb N Nb N Nb N Nb N Nb N Nb N Nb N Nb N", "substrate_atoms": 28, "positions_from_the_learned_potential_A": [[4.41, 4.87, 7.29], [3.63, 3.64, 9.28], [5.47, 5.57, 9.38], [1.52, 4.51, 10.6], [4.42, 1.6, 10.65], [2.99, 6.02, 12.1], [0.03, 3.0, 12.15], [4.51, 4.57, 13.63], [1.5, 1.45, 13.63], [0.0, 0.0, 15.13], [3.01, 3.01, 15.13], [4.57, 1.5, 16.62], [1.45, 4.51, 16.62], [0.0, 3.01, 18.12], [3.01, 0.0, 18.12], [1.5, 1.56, 19.61], [4.51, 4.46, 19.61], [3.01, 3.01, 21.11], [0.0, 0.0, 21.11], [1.56, 4.51, 22.6], [4.46, 1.5, 22.6], [3.0, 6.01, 24.16], [6.01, 2.98, 24.04], [4.67, 4.62, 25.59], [1.53, 1.55, 25.63], [0.68, 5.44, 26.88], [2.5, 3.7, 26.7], [2.17, 4.98, 28.86], [3.24, 2.88, 42.8], [1.74, 4.39, 43.11], [1.73, 4.39, 40.87], [3.24, 2.89, 40.63], [3.24, 2.89, 38.45], [1.73, 4.39, 38.45], [1.78, 4.48, 36.33], [3.16, 2.85, 36.08], [3.17, 2.87, 33.8], [1.77, 4.46, 34.06], [1.72, 4.41, 31.78], [3.23, 2.9, 31.56], [0.23, 2.88, 42.8], [4.75, 4.39, 43.11], [4.74, 4.39, 40.87], [0.23, 2.89, 40.63], [0.23, 2.89, 38.45], [4.74, 4.39, 38.45], [4.66, 4.35, 36.34], [0.27, 2.98, 36.08], [0.27, 2.96, 33.8], [4.68, 4.36, 34.03], [4.73, 4.4, 31.85], [0.22, 2.91, 31.53], [3.24, 5.89, 42.8], [1.74, 1.38, 43.11], [1.73, 1.39, 40.87], [3.24, 5.9, 40.63], [3.24, 5.9, 38.45], [1.73, 1.39, 38.45], [1.65, 1.35, 36.34], [3.28, 5.98, 36.1], [3.27, 5.96, 33.82], [1.67, 1.35, 34.03], [1.71, 1.41, 31.85], [3.24, 5.93, 31.63], [0.23, 5.89, 42.8], [4.75, 1.38, 43.11], [4.74, 1.39, 40.87], [0.23, 5.9, 40.63], [0.23, 5.9, 38.45], [4.74, 1.39, 38.45], [4.79, 1.47, 36.33], [0.15, 5.86, 36.09], [0.17, 5.86, 33.8], [4.78, 1.46, 34.03], [4.74, 1.42, 31.86], [0.21, 5.92, 31.57]], "relaxed_positions_A": [[4.41, 4.87, 7.29], [3.63, 3.64, 9.28], [5.47, 5.57, 9.38], [1.52, 4.51, 10.6], [4.42, 1.6, 10.65], [2.99, 6.02, 12.1], [0.03, 3.0, 12.15], [4.51, 4.57, 13.63], [1.5, 1.45, 13.63], [0.0, 0.0, 15.13], [3.01, 3.01, 15.13], [4.57, 1.5, 16.62], [1.45, 4.51, 16.62], [0.0, 3.01, 18.12], [3.01, 0.0, 18.12], [1.5, 1.56, 19.61], [4.51, 4.46, 19.61], [3.01, 3.01, 21.11], [0.0, 0.0, 21.11], [1.56, 4.51, 22.6], [4.46, 1.5, 22.6], [3.03, 6.0, 24.14], [6.03, 2.97, 24.09], [4.63, 4.59, 25.61], [1.52, 1.47, 25.64], [0.58, 5.44, 26.95], [2.37, 3.73, 26.66], [2.14, 4.99, 28.88], [3.2, 2.89, 42.91], [1.7, 4.4, 43.23], [1.69, 4.4, 40.98], [3.2, 2.9, 40.74], [3.2, 2.9, 38.56], [1.69, 4.4, 38.56], [1.7, 4.4, 36.45], [3.2, 2.9, 36.14], [3.19, 2.91, 33.82], [1.69, 4.4, 34.11], [1.68, 4.39, 31.78], [3.21, 2.89, 31.54], [0.2, 2.89, 42.91], [4.71, 4.4, 43.23], [4.7, 4.4, 40.98], [0.19, 2.9, 40.74], [0.19, 2.9, 38.56], [4.7, 4.4, 38.56], [4.71, 4.4, 36.44], [0.19, 2.9, 36.11], [0.2, 2.91, 33.81], [4.71, 4.4, 34.08], [4.71, 4.39, 31.88], [0.18, 2.89, 31.49], [3.2, 5.9, 42.91], [1.7, 1.39, 43.23], [1.69, 1.4, 40.98], [3.2, 5.91, 40.74], [3.2, 5.91, 38.56], [1.69, 1.4, 38.56], [1.69, 1.4, 36.44], [3.2, 5.91, 36.17], [3.18, 5.89, 33.86], [1.7, 1.4, 34.08], [1.69, 1.4, 31.88], [3.21, 5.92, 31.64], [0.2, 5.9, 42.91], [4.71, 1.39, 43.23], [4.7, 1.4, 40.98], [0.19, 5.91, 40.74], [0.19, 5.91, 38.56], [4.7, 1.4, 38.56], [4.71, 1.4, 36.44], [0.19, 5.91, 36.14], [0.21, 5.9, 33.83], [4.7, 1.39, 34.06], [4.72, 1.41, 31.88], [0.18, 5.92, 31.56]], "largest_force_eV_per_A": 0.077}, "notes_on_the_results": {"warnings": ["CuAlTe₂'s bare levels, and so the dipole, are those of its partly filled plane, and may be far from a real surface's. So may the line-up, where the crystals hardly bond.", "In the joined cell, through much of the slab of CuAlTe₂, some distances between neighbours have changed by about 0.7 Å beyond any strain, so it may no longer have the structure that is named."]}, "run_times": ["structure search with the learned potential PET-MAD and D3 (76 atoms): 153 s on 16 vCPUs (AMD EPYC).", "r²SCAN+rVV10 potentials and edges of a bulk crystal in our DFT code (8 atoms): 8 s on 16 vCPUs (AMD EPYC).", "HSE06 band edges of a bulk crystal in our DFT code (8 atoms): 17 s on 16 vCPUs (AMD EPYC).", "r²SCAN+rVV10 relaxation of a slab in our DFT code, 3 runs (28 to 76 atoms): 97 to 559 s each on 16 vCPUs (AMD EPYC, Intel Xeon).", "r²SCAN+rVV10 single point of a slab in our DFT code, 3 runs (28 to 76 atoms): 36 to 237 s each on 16 vCPUs (AMD EPYC, Intel Xeon)."]}